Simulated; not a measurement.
{"property": "segregation of a dopant, solute or vacancy to a planar fault", "host": "InP", "host_structure": "zinc-blende", "fault": "antiphase boundary on (1 1 0)", "guest": "Bi on a site of P, neutral", "series": ["Guests on sites of P at the antiphase boundary on (1 1 0) in zinc-blende InP"], "definition": "A segregation energy is that of the cell with the guest at a site, less that with it at the reference, 7.3 Å from the fault's middle. A negative one means that the fault binds the guest. The two elements change places across the boundary, so that as built like atoms bond, as many of each. As the clean fault relaxed, its two sides moved 0.7 Å sideways from the ideal structure's. The record is for this charge alone, which needn't be the stable one.", "method": "r²SCAN, with plane waves and PAW, in a fixed periodic cell of 192 sites, in which the faults lie 17 Å apart and the guest 11.8 Å from its images. The learned potential PET-MAD, which knows no charge, relaxed 16 starts, with the guest or its neighbours pushed off each site. r²SCAN relaxed every atom, from each ideal site, shaken and without symmetry. The plane waves faded out smoothly about a cutoff of 360 eV, with Gaussian smearing of 0.01 eV, and energies are taken to zero width. The k-mesh was 2×2×1, shifted off Γ. The DFT code's search for lower electronic states ran on each final structure, and included magnetic ones. HSE06 and PBEsol repeated the main sites as single points on r²SCAN's structures, at 300 and 300 eV. The structures were scaled by 0.995 for PBEsol, which brings the pure host to that functional's own volume. There is no spin–orbit coupling, and no vibration or temperature. Neighbours are listed out to 3.12 Å, or to 1.22 times the nearest one's distance if that is more.", "known_errors": "No segregation energy has been checked against a measurement. Wider or longer cells moved ten guests' energies by 0.003 eV (3%) on average, and at most by 0.019. A search with about three times the starts, and harder shakes, changed one of 32 cases drawn at random by over 0.01 eV: an interstitial H, by 0.08. None of those guests had a lone pair.", "doubts": ["Some of these results are doubtful; see the notes after them."], "segregation_energy_on_the_site_nearest_the_fault's_middle_eV": {"r2SCAN": -0.248, "HSE06": -0.222, "PBEsol": -0.186}, "agreement": "The methods agree on the sign. They span 0.062, or 28% of their mean size.", "sites": [{"height_ang": -1.0, "segregation_energy_eV": {"r2SCAN": -0.248, "HSE06": -0.222, "PBEsol": -0.186}, "r2SCAN": {"without_the_guest": {"neighbours_ang": "1 P at 2.219, 2 In at 2.594, 1 In at 2.616", "bader_charge_e": -0.66}, "neighbours_ang": "1 P at 2.601, 2 In at 2.844, 1 In at 2.861", "move_off_the_site_ang": 0.12, "bader_charge_e": -0.16, "gap_on_a_mesh_that_misses_the_band_edges_eV": 1.54}}, {"height_ang": -3.2, "segregation_energy_eV": {"r2SCAN": 0.058, "HSE06": 0.062, "PBEsol": 0.05}, "r2SCAN": {"without_the_guest": {"neighbours_ang": "1 In at 2.545, 3 In at 2.553", "bader_charge_e": -0.98}, "neighbours_ang": "3 In at 2.799, 1 In at 2.803", "move_off_the_site_ang": 0.02, "bader_charge_e": -0.53, "gap_on_a_mesh_that_misses_the_band_edges_eV": 1.5}}, {"height_ang": -5.18, "segregation_energy_eV": {"r2SCAN": -0.079}, "r2SCAN": {"without_the_guest": {"neighbours_ang": "2 In at 2.558, 1 In at 2.564, 1 In at 2.573", "bader_charge_e": -0.97}, "neighbours_ang": "2 In at 2.800, 2 In at 2.817", "move_off_the_site_ang": 0.04, "bader_charge_e": -0.52, "gap_on_a_mesh_that_misses_the_band_edges_eV": 1.55}}, {"height_ang": -7.35, "role": "the reference", "stands_at_eV": 0.0, "r2SCAN": {"without_the_guest": {"neighbours_ang": "1 In at 2.551, 3 In at 2.559", "bader_charge_e": -0.97}, "neighbours_ang": "3 In at 2.799, 1 In at 2.808", "move_off_the_site_ang": 0.03, "bader_charge_e": -0.53, "gap_on_a_mesh_that_misses_the_band_edges_eV": 1.55}}], "relaxation_volume_at_the_reference_from_the_cell's_pressure_r2SCAN_ang3": 19.8, "clean_fault_r2SCAN": {"energy_mJ_per_m2": 469, "expansion_along_the_normal_ang": 0.007, "volume_for_each_site_ang3": 25.77}, "perfect_crystal_r2SCAN": {"space_group": "F-43m (216)", "unstrained_cell_to_which_the_indices_refer": {"a_ang": 5.907, "b_ang": 5.907, "c_ang": 5.907, "alpha": 90.0, "beta": 90.0, "gamma": 90.0}, "bulk_modulus_at_fixed_shape_and_sites_GPa": 68, "unstrained_gap_eV": 1.03}, "structures_r2SCAN": {"about": "The atoms are those nearest the guest, in Å from it, with z along the fault's normal.", "cell_ang": [[0.0, 11.814, 0.0], [-12.53, 0.0, 0.0], [0.0, 0.0, 33.429]], "at_a_height_of_-1.0_ang": ["Bi 0.000 0.000 0.000", "P -0.002 1.160 2.328", "In -2.335 -1.623 0.052", "In 2.334 -1.625 0.053", "In -0.003 1.819 -2.209", "In 2.095 2.616 2.146", "In -2.099 2.616 2.146", "P 2.116 -2.838 -2.167", "P -2.120 -2.839 -2.167", "P -0.002 0.168 -4.169", "P 4.226 0.101 0.075", "P -4.228 0.100 0.075", "In -0.002 -0.517 4.260", "P 2.126 3.193 -2.163", "P -2.131 3.193 -2.163", "In -2.132 -3.371 2.140", "In 2.129 -3.372 2.141", "In -0.002 -4.262 -2.002"], "at_the_reference": ["Bi 0.000 0.000 0.000", "In 2.267 -1.637 0.114", "In -2.267 -1.637 0.114", "In 0.001 1.614 2.288", "In 0.001 1.619 -2.294", "P -2.121 3.002 -2.034", "P 2.122 3.002 -2.034", "P 2.122 -3.014 -2.027", "P -2.122 -3.014 -2.027", "P -4.209 -0.003 0.024", "P 4.210 -0.003 0.024", "P 0.001 0.004 4.247", "P 0.000 -0.009 -4.254", "P -2.126 3.004 2.241", "P 2.128 3.004 2.241", "P -2.121 -3.021 2.249", "P 2.122 -3.021 2.249"]}, "notes_on_the_results": {"doubts": ["The two farthest sites differ by 0.079 eV, or 32% of the largest energy near the fault, so the reference is that uncertain."]}, "run_times": ["r²SCAN relaxation of the perfect crystal, in the DFT code (2 atoms): 7 s on 8 vCPUs (AMD EPYC).", "a search of a boundary's structures on the learned potential PET-MAD (32 atoms): 33 s on 16 vCPUs (Intel Xeon).", "r²SCAN relaxation of a fault, with single points of it and of the perfect crystal, in the DFT code (32 atoms): 157 s on 16 vCPUs (AMD EPYC).", "a search of a guest's sites and forms on the learned potential PET-MAD (192 atoms): 96 s on 16 vCPUs (AMD EPYC).", "r²SCAN runs of the wide cell without a guest, in the DFT code, 2 runs (192 atoms): 22 to 101 s each on 16 vCPUs (AMD EPYC, AMD EPYC 9755).", "r²SCAN relaxation and single point of a guest at one site, in the DFT code, 4 runs (192 atoms): 293 to 343 s each on 16 vCPUs (AMD EPYC).", "HSE06 single points on r²SCAN's structures, in the DFT code (192 atoms): 1,027 s on 32 vCPUs (AMD EPYC).", "PBEsol search for the perfect crystal's volume, in the DFT code (2 atoms): 4 s on 8 vCPUs (AMD EPYC).", "PBEsol single points on r²SCAN's structures, in the DFT code, 3 runs (192 atoms): 263 to 309 s each on 16 vCPUs (AMD EPYC 9755)."]}